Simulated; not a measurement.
{"series": "Pairs of S on a site of C with a defect between the sites in 4H-SiC, at the charge 0", "what_changes": "the partner", "about": "These values are gathered from the members' own records, and the series may have further members that aren't given here. A pair of members is compared in the methods that have both. The methods disagree on it if two put it in opposite orders, each by more than any stated margin, and it's otherwise too close to tell if one is within that margin. Signs are counted likewise. A percentage is null where the mean size is within the margin. Agreement between methods doesn't show that they're right.", "quantities": [{"quantity": "the relaxation volume, in Å³", "methods_and_checks": ["Plane-wave PAW DFT, from supercells' stresses, with each method on its own lattice. Against measurements, and as a share of their mean size, HSE06 missed the volumes of 12 dopants in Si, Ge, GaAs and diamond by 20% on average, the pressure shifts of 16 levels in Si, Ge, GaAs and InP by 19%, and the traceless dipoles of 6 defects in Si and diamond by 26%, with every clear sign right. Most of those levels' shifts are largely the band's own. No other host was checked, and so no oxide or nitride."], "members": [{"member": "an interstitial F", "HSE06": 17.5, "DD-r²SCAN": 17.6, "r²SCAN": 18.0}, {"member": "an interstitial O", "HSE06": 17.7, "DD-r²SCAN": 17.9, "r²SCAN": 18.3}], "agreement": {"margin": 0.7, "all methods": {"on_each_member's_sign": {"agree": 2, "disagree": 0}, "on_each_pair's_order": {"agree": 0, "disagree": 0, "too_close_to_tell": 1}}, "DD-r²SCAN against HSE06": {"on_each_member's_sign": {"agree": 2, "disagree": 0}, "on_each_pair's_order": {"agree": 0, "disagree": 0, "too_close_to_tell": 1}, "mean_difference": 0.15, "mean_absolute_difference_as_percent_of_the_mean_size": 0.9, "mean_absolute_difference_in_changes_between_members_as_percent_of_their_mean_size": null}, "r²SCAN against HSE06": {"on_each_member's_sign": {"agree": 2, "disagree": 0}, "on_each_pair's_order": {"agree": 0, "disagree": 0, "too_close_to_tell": 1}, "mean_difference": 0.55, "mean_absolute_difference_as_percent_of_the_mean_size": 3.1, "mean_absolute_difference_in_changes_between_members_as_percent_of_their_mean_size": null}}}]}